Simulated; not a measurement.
{"series": "Adsorption of SiH4 on monoclinic ZrO₂(-111)", "what_changes": "how the surface is ended", "about": "These values are gathered from the members' own records, and the series may have further members that aren't given here. A pair of members is compared in the methods that have both. The methods disagree on it if two put it in opposite orders, each by more than any stated margin, and it's otherwise too close to tell if one is within that margin. Signs are counted likewise. A percentage is null where the mean size is within the margin. Agreement between methods doesn't show that they're right.", "quantities": [{"quantity": "adsorption energy, in eV", "methods_and_checks": ["Plane-wave PAW DFT, with one adsorbate in a periodic slab's cell. A learned potential proposed the poses, r²SCAN+rVV10 relaxed the best, and the other functionals took its lowest structure, which they relaxed again on metals and left as it was elsewhere, so another form may be lower in them. Each value is for the lowest structure found in which the adsorbate stays whole, counted from the clean slab and the free adsorbate, and is negative for binding. A member that reacted in every start, or in effect in its lowest structure, is missing. Reactions weren't searched for and no barrier was calculated, so a member with no remark on a lower product may be only metastable too. Members can also differ in their cell, as each one's coverage shows, and unlike surfaces in their slab's thickness and in how fully they're ended."], "members": [{"member": "bare monoclinic ZrO₂(-111)", "note": "0.8 per nm²; Si bonded to the surface's O at 1.73 Å; the search also met a lower product of a reaction, at -0.81 eV in r²SCAN+rVV10; its class is unchecked against measurements", "r²SCAN+rVV10": -0.7, "rev-vdW-DF2": -0.44, "RPBE-D3": -0.3, "HSE06-D3": -0.88, "ωB97M-V": -0.71}, {"member": "fluorinated monoclinic ZrO₂(-111), with 18.0 F per nm²", "note": "0.8 per nm²; H partly bonded to the surface's Zr at 2.45 Å; counted from a metastable form of the clean slab; its class is unchecked against measurements", "r²SCAN+rVV10": -0.31, "rev-vdW-DF2": -0.23, "RPBE-D3": -0.18, "HSE06-D3": -0.38, "ωB97M-V": -0.34}, {"member": "hydroxylated monoclinic ZrO₂(-111), with 4.5 bridging OH per nm²", "note": "0.8 per nm²; H bonded to the surface's Zr at 2.04 Å, with 1 Zr–O bond of the slab opened; its class is unchecked against measurements", "r²SCAN+rVV10": -0.84, "rev-vdW-DF2": -0.53, "RPBE-D3": -0.41, "HSE06-D3": -1.15, "ωB97M-V": -0.77}, {"member": "hydroxylated monoclinic ZrO₂(-111), with 2.3 terminal OH, 2.3 bridging OH and 2.3 H₂O per nm²", "note": "0.8 per nm²; H partly bonded to the surface's Zr at 2.46 Å; its class is unchecked against measurements", "r²SCAN+rVV10": -0.38, "rev-vdW-DF2": -0.3, "RPBE-D3": -0.33, "HSE06-D3": -0.46, "ωB97M-V": -0.42}], "agreement": {"margin": 0.05, "all methods": {"on_each_member's_sign": {"agree": 4, "disagree": 0}, "on_each_pair's_order": {"agree": 5, "disagree": 0, "too_close_to_tell": 1}}, "rev-vdW-DF2 against r²SCAN+rVV10": {"on_each_member's_sign": {"agree": 4, "disagree": 0}, "on_each_pair's_order": {"agree": 6, "disagree": 0}, "mean_difference": 0.182, "mean_absolute_difference_as_percent_of_the_mean_size": 32.7, "mean_absolute_difference_in_changes_between_members_as_percent_of_their_mean_size": 45.5}, "RPBE-D3 against r²SCAN+rVV10": {"on_each_member's_sign": {"agree": 4, "disagree": 0}, "on_each_pair's_order": {"agree": 5, "disagree": 0, "too_close_to_tell": 1}, "mean_difference": 0.253, "mean_absolute_difference_as_percent_of_the_mean_size": 45.3, "mean_absolute_difference_in_changes_between_members_as_percent_of_their_mean_size": 73.8}, "HSE06-D3 against r²SCAN+rVV10": {"on_each_member's_sign": {"agree": 4, "disagree": 0}, "on_each_pair's_order": {"agree": 6, "disagree": 0}, "mean_difference": -0.16, "mean_absolute_difference_as_percent_of_the_mean_size": 28.7, "mean_absolute_difference_in_changes_between_members_as_percent_of_their_mean_size": 42.9}, "ωB97M-V against r²SCAN+rVV10": {"on_each_member's_sign": {"agree": 4, "disagree": 0}, "on_each_pair's_order": {"agree": 6, "disagree": 0}, "mean_difference": -0.0025, "mean_absolute_difference_as_percent_of_the_mean_size": 6.7, "mean_absolute_difference_in_changes_between_members_as_percent_of_their_mean_size": 18.3}}}]}